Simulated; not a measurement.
{"material": "P-4m2 Ga₂AsP(112) [zincblende (110)] on Fm-3m PbSe(110)", "family": "junctions of semiconductors and insulators", "design": {"substrate": "PbSe", "film": "Ga2AsP", "fit": 1}, "method": "One abrupt interface between two stoichiometric slabs in vacuum, at 0 K, with the film strained to the substrate. Indices are on the axes of each space group's standard setting. Each crystal was relaxed beforehand in r²SCAN+rVV10 in VASP. The learned potential PET-MAD ranked its faces and endings, and with D3 chose the arrangement, and but for magnetic metals and some other magnets set the film's thinning and inner displacements and each slab's far face, which DFT holds as they are. r²SCAN+rVV10 in our DFT code (PAW, 480 eV, dipole correction) relaxed up to 6 Å on each side of the interface, and the same atoms of each slab alone, for up to three pairs of endings. The values are those of the pair with the highest work of separation less the cost of its two cuts, which is the potential's less what the bare slabs gain in DFT. Band edges are those of the unstrained bulk crystals in HSE06, plus any spin–orbit shift, lined up by the atoms' potentials in each slab's middle, and followed to the interface along any field there. The spin–orbit shifts of PbSe are HSE06's own, on that build. They're how far the whole zone's edges move, against the mean potential, when the coupling is turned on. The spin–orbit shifts of Ga₂AsP are from r²SCAN in VASP.", "check_against_measurements": {"summary": "The valence offsets were compared with published measurements on 103 pairs, whatever face was measured, and the conduction offsets on 40, many of them derived from measured gaps. They were 0.91 and 0.93 eV off (root mean square). Half of the valence offsets were within 0.38 eV, but 19 missed by over 1 eV, and the worst by 3.9 eV. Sorted afterwards, those with a face that is said to be made neutral by a partly filled plane, or with a warning of a field, did no better than predicting no change, and those with a gap of over 6 eV were about 1.2 eV off. The work and the dipole are unchecked. About a fifth of the library was added after this comparison: most of its magnets, ordered alloys and semimetals, every crystal of over 24 atoms, and those with Pr, Nd or a noble gas.", "properties": {"valence offset": {"bar": "missed, with a mean error in a change of 0.92 eV, against a bar of 0.35 and 1.76 for predicting no change", "least_change_taken_as_resolved": "0.95 eV"}, "conduction offset": {"bar": "missed, with a mean error in a change of 0.70 eV, against a bar of 0.35 and 1.42 for predicting no change", "least_change_taken_as_resolved": "0.95 eV"}}}, "known_limit": "Our DFT code often warns that a k-mesh, which is shifted off Γ, lacks the crystal's symmetry. For 107 bulk crystals with that warning, the HSE06 gaps were within 0.1 eV of VASP's. Its effect on the slabs is untested.", "warnings": ["Ga₂AsP is a small ordered cell, which stands for a crystal whose mixed atoms are usually disordered. Its gap and band edges may differ from a random one's by a few tenths of an eV.", "Nothing tests how far the two crystals would react in time, or whether this interface could be grown. Other faces, endings or oxygen contents can give very different values."], "caution": "Some of these results are doubtful; see the notes after them.", "substrate": {"formula": "PbSe", "space_group": "Fm-3m", "lattice_lengths_A": [6.145, 6.145, 6.145], "face": "(110)", "cells_in_the_ending": 1, "outer_planes_before_relaxing": "PbSe, PbSe at 2.2 Å", "on_the_relaxed_bare_face": "each element's outermost atom lies at a depth of 0.0 Å for Se and 0.0 Å for Pb", "hse06_gap_eV": 0.15, "r2scan_rvv10_gap_without_spin_orbit_coupling_eV": 0.57, "spin_orbit_coupling_included": true, "bare_ionisation_energy_eV": 4.62, "bare_electron_affinity_eV": 4.46}, "film": {"formula": "Ga2AsP", "space_group": "P-4m2", "lattice_lengths_A": [3.912, 3.912, 5.561], "face": "(112)", "cells_in_the_ending": 1, "outer_planes_before_relaxing": "Ga₂AsP, Ga₂AsP at 2.0 Å", "on_the_relaxed_bare_face": "each element's outermost atom lies at a depth of 0.0 Å for As, 0.1 Å for P and 0.7 Å for Ga", "note": "The lattice lengths are the unstrained crystal's, and the bare levels the strained film's.", "hse06_gap_eV": 1.76, "r2scan_rvv10_gap_without_spin_orbit_coupling_eV": 1.45, "spin_orbit_coupling_included": true, "bare_ionisation_energy_eV": 5.28, "bare_electron_affinity_eV": 3.52}, "fit": "2 cells of Ga₂AsP(112) on 3 of PbSe(110), with [11-1] along [1-1-2], in 80.1 Å² and 162 atoms; the film is strained by −3.8% and −4.1% in the plane and +2.5% along its normal", "values": {"valence_offset_eV": -0.08, "conduction_offset_eV": 1.52, "work_of_separation_J_per_m2": 0.4, "shortest_distance_across_A": 2.5, "interface_dipole_eV": 0.58, "alignment": "between types I and II, as the two valence edges are nearly level"}, "standard_errors": {}, "definitions": {"valence_offset_eV": "The film's valence edge less the substrate's.", "conduction_offset_eV": "The film's conduction edge less the substrate's.", "work_of_separation_J_per_m2": "The energy to part the interface into two relaxed slabs, with the film still strained.", "shortest_distance_across_A": "The shortest distance between an atom of the substrate and one of the film.", "interface_dipole_eV": "How far joining raises the film's levels against the substrate's, from where a common vacuum level puts them."}, "search": ["the learned potential PET-MAD, with D3's dispersion, relaxed 32 placings, and has a work of separation of 0.39 J/m² for this one", "PbSe ends, before relaxing and in one cell of its face, in PbSe, PbSe at 2.2 Å", "Ga₂AsP ends, before relaxing and in one cell of its face, in Ga₂AsP, Ga₂AsP at 2.0 Å", "Ga₂AsP's indices are on its ordered cell's axes, and its (112) is the (110) face of its parent zincblende"], "other_endings": [], "bonding": "shortest distance across 2.50 Å (Ga–Se, the film's atom first); contacts within 1.17 times their covalent radii and 0.7 Å of both atoms' shortest: Ga–Se 1.2 per nm² at 2.50 Å", "structure": {"cell_A": [[4.345, 6.145, 0.0], [-8.69, 6.145, 0.0], [0.0, 0.0, 60.48]], "symbols": "Pb Se Pb Se Pb Se Pb Se Pb Se Pb Se Pb Se Pb Se Pb Se Pb Se Pb Se Pb Se Pb Se Pb Se Pb Se Pb Se Pb Se Pb Se Pb Se Pb Se Pb Se Pb Se Pb Se Pb Se Pb Se Pb Se Pb Se Pb Se Pb Se Pb Se Pb Se Pb Se Pb Se Ga As P Ga Ga As P Ga Ga As P Ga Ga As P Ga Ga As P Ga Ga As P Ga Ga As P Ga Ga As P Ga Ga As P Ga Ga As P Ga Ga As P Ga Ga As P Ga Ga As P Ga Ga As P Ga Ga As P Ga Ga As P Ga Ga As P Ga Ga As P Ga Ga As P Ga Ga As P Ga Ga As P Ga Ga As P Ga Ga As P Ga Ga As P Ga", "substrate_atoms": 66, "positions_from_the_learned_potential_A": [[-4.34, 6.34, 6.81], [-4.35, 9.13, 6.77], [-2.18, 9.23, 8.71], [-2.17, 6.14, 8.74], [-4.34, 6.17, 11.12], [-4.34, 9.18, 11.12], [-2.17, 9.22, 13.2], [-2.17, 6.14, 13.2], [-4.35, 6.14, 15.38], [-4.35, 9.22, 15.38], [-2.17, 9.22, 17.55], [-2.17, 6.14, 17.55], [-4.35, 6.14, 19.72], [-4.35, 9.22, 19.72], [-2.17, 9.22, 21.9], [-2.17, 6.14, 21.9], [-4.39, 6.23, 24.06], [-4.34, 9.19, 23.99], [-2.06, 9.22, 26.35], [-2.14, 6.16, 26.53], [-4.32, 6.11, 28.51], [-4.44, 8.99, 28.89], [0.0, 0.2, 6.81], [-0.0, 2.99, 6.77], [2.17, 3.08, 8.71], [-6.52, 6.14, 8.74], [0.0, 0.03, 11.12], [0.0, 3.04, 11.12], [2.17, 3.07, 13.2], [-6.52, 6.14, 13.2], [0.0, 0.0, 15.38], [0.0, 3.07, 15.38], [2.17, 3.07, 17.55], [-6.52, 6.14, 17.55], [0.0, 0.0, 19.72], [0.0, 3.07, 19.72], [2.17, 3.07, 21.9], [-6.52, 6.14, 21.9], [-8.63, 6.13, 24.05], [0.13, 3.04, 23.96], [-6.46, 9.17, 26.53], [-6.52, 6.13, 26.21], [-0.01, 0.23, 28.3], [-0.14, 3.04, 28.12], [0.0, 6.34, 6.81], [-0.0, 9.13, 6.77], [-2.18, 3.08, 8.71], [2.17, 6.14, 8.74], [0.0, 6.17, 11.12], [0.0, 9.18, 11.12], [-2.17, 3.07, 13.2], [2.17, 6.14, 13.2], [0.0, 6.14, 15.38], [-4.35, 3.07, 15.38], [-2.17, 3.07, 17.55], [2.17, 6.14, 17.55], [0.0, 6.14, 19.72], [-4.35, 3.07, 19.72], [-2.17, 3.07, 21.9], [2.17, 6.14, 21.9], [0.01, 6.12, 23.99], [-0.16, 9.17, 24.02], [-2.12, 3.1, 26.13], [2.15, 6.09, 26.41], [0.08, 6.28, 28.43], [-4.16, 2.98, 28.12], [-0.3, 3.33, 52.99], [-0.13, 5.58, 53.71], [-2.31, 2.42, 53.59], [1.96, 6.38, 52.96], [-3.21, 3.06, 51.49], [1.13, 2.37, 51.36], [3.29, 5.42, 51.32], [-0.95, 6.17, 51.45], [2.22, 6.16, 49.37], [-2.16, 2.38, 49.39], [0.03, 5.43, 49.39], [0.1, 3.11, 49.31], [-1.01, 6.14, 47.4], [3.29, 5.43, 47.36], [1.14, 2.35, 47.36], [-3.16, 3.11, 47.32], [0.08, 3.07, 45.39], [0.04, 5.44, 45.35], [-2.12, 2.36, 45.35], [2.28, 6.19, 45.31], [-3.17, 3.08, 43.38], [1.13, 2.37, 43.34], [3.32, 5.44, 43.34], [-0.98, 6.2, 43.3], [2.26, 6.16, 41.37], [-2.12, 2.38, 41.33], [0.07, 5.44, 41.33], [0.11, 3.14, 41.29], [-0.99, 6.17, 39.36], [3.31, 5.46, 39.32], [1.16, 2.38, 39.32], [-3.14, 3.14, 39.28], [0.1, 3.1, 37.35], [0.06, 5.47, 37.31], [-2.09, 2.39, 37.31], [2.3, 6.22, 37.27], [-3.17, 3.13, 35.37], [1.15, 2.39, 35.3], [3.35, 5.46, 35.29], [-0.99, 6.24, 35.31], [2.29, 6.18, 33.31], [-2.07, 2.41, 33.36], [0.1, 5.46, 33.39], [0.2, 3.15, 33.21], [-1.16, 6.43, 31.75], [3.05, 5.61, 31.05], [1.07, 2.51, 31.15], [-3.47, 3.33, 31.69], [-4.65, 6.41, 52.99], [-4.48, 8.65, 53.71], [-6.65, 5.5, 53.59], [-2.38, 9.45, 52.96], [-7.55, 6.14, 51.49], [-3.22, 5.44, 51.36], [-1.05, 8.49, 51.32], [-5.3, 9.25, 51.45], [-2.12, 9.23, 49.37], [-6.51, 5.46, 49.39], [-4.32, 8.5, 49.39], [-4.25, 6.19, 49.31], [-5.36, 9.21, 47.4], [-1.05, 8.5, 47.36], [-3.21, 5.42, 47.36], [-7.51, 6.18, 47.32], [-4.26, 6.14, 45.39], [-4.31, 8.51, 45.35], [-6.46, 5.43, 45.35], [-2.07, 9.27, 45.31], [-7.52, 6.15, 43.38], [-3.22, 5.44, 43.34], [-1.02, 8.51, 43.34], [-5.32, 9.27, 43.3], [-2.08, 9.23, 41.37], [-6.47, 5.45, 41.33], [-4.28, 8.52, 41.33], [-4.23, 6.21, 41.29], [-5.33, 9.24, 39.36], [-1.03, 8.53, 39.32], [-3.19, 5.45, 39.32], [-7.48, 6.22, 39.28], [-4.24, 6.18, 37.35], [-4.29, 8.54, 37.31], [-6.44, 5.46, 37.31], [-2.05, 9.3, 37.27], [-7.48, 6.17, 35.35], [-3.24, 5.5, 35.26], [-1.02, 8.54, 35.31], [-5.3, 9.29, 35.23], [-2.06, 9.16, 33.28], [-6.46, 5.41, 33.29], [-4.3, 8.6, 33.2], [-4.25, 6.3, 33.17], [-5.4, 9.35, 31.19], [-1.22, 8.66, 31.0], [-3.19, 5.53, 31.17], [-7.87, 6.48, 31.71]], "relaxed_positions_A": [[-4.34, 6.34, 6.81], [-4.35, 9.13, 6.77], [-2.18, 9.23, 8.71], [-2.17, 6.14, 8.74], [-4.34, 6.17, 11.12], [-4.34, 9.18, 11.12], [-2.17, 9.22, 13.2], [-2.17, 6.14, 13.2], [-4.35, 6.14, 15.38], [-4.35, 9.22, 15.38], [-2.17, 9.22, 17.55], [-2.17, 6.14, 17.55], [-4.35, 6.14, 19.72], [-4.35, 9.22, 19.72], [-2.17, 9.22, 21.9], [-2.17, 6.14, 21.9], [-4.37, 6.24, 24.03], [-4.34, 9.19, 24.01], [-2.06, 9.22, 26.33], [-2.14, 6.16, 26.53], [-4.34, 6.11, 28.46], [-4.45, 9.0, 28.87], [0.0, 0.2, 6.81], [-0.0, 2.99, 6.77], [2.17, 3.08, 8.71], [-6.52, 6.14, 8.74], [0.0, 0.03, 11.12], [0.0, 3.04, 11.12], [2.17, 3.07, 13.2], [-6.52, 6.14, 13.2], [0.0, 0.0, 15.38], [0.0, 3.07, 15.38], [2.17, 3.07, 17.55], [-6.52, 6.14, 17.55], [0.0, 0.0, 19.72], [0.0, 3.07, 19.72], [2.17, 3.07, 21.9], [-6.52, 6.14, 21.9], [-8.63, 6.15, 24.02], [0.1, 3.05, 23.96], [-6.45, 9.2, 26.51], [-6.53, 6.12, 26.2], [0.0, 0.27, 28.26], [-0.11, 3.08, 28.12], [0.0, 6.34, 6.81], [-0.0, 9.13, 6.77], [-2.18, 3.08, 8.71], [2.17, 6.14, 8.74], [0.0, 6.17, 11.12], [0.0, 9.18, 11.12], [-2.17, 3.07, 13.2], [2.17, 6.14, 13.2], [0.0, 6.14, 15.38], [-4.35, 3.07, 15.38], [-2.17, 3.07, 17.55], [2.17, 6.14, 17.55], [0.0, 6.14, 19.72], [-4.35, 3.07, 19.72], [-2.17, 3.07, 21.9], [2.17, 6.14, 21.9], [0.01, 6.14, 23.96], [-0.15, 9.17, 24.03], [-2.12, 3.13, 26.13], [2.16, 6.11, 26.41], [0.09, 6.28, 28.42], [-4.16, 2.99, 28.14], [-0.3, 3.34, 53.0], [-0.13, 5.59, 53.72], [-2.3, 2.43, 53.6], [1.97, 6.38, 52.97], [-3.2, 3.07, 51.5], [1.13, 2.37, 51.37], [3.3, 5.42, 51.33], [-0.95, 6.18, 51.46], [2.23, 6.16, 49.38], [-2.16, 2.39, 49.4], [0.03, 5.43, 49.4], [0.1, 3.12, 49.32], [-1.01, 6.14, 47.41], [3.3, 5.43, 47.37], [1.14, 2.35, 47.37], [-3.16, 3.12, 47.33], [0.09, 3.08, 45.4], [0.04, 5.44, 45.36], [-2.11, 2.36, 45.36], [2.28, 6.2, 45.32], [-3.17, 3.08, 43.39], [1.13, 2.38, 43.35], [3.33, 5.44, 43.35], [-0.97, 6.2, 43.31], [2.27, 6.16, 41.38], [-2.12, 2.38, 41.34], [0.07, 5.45, 41.34], [0.12, 3.14, 41.3], [-0.98, 6.17, 39.37], [3.32, 5.46, 39.33], [1.16, 2.38, 39.33], [-3.13, 3.15, 39.29], [0.11, 3.11, 37.36], [0.06, 5.47, 37.32], [-2.09, 2.39, 37.32], [2.3, 6.23, 37.28], [-3.16, 3.13, 35.37], [1.14, 2.4, 35.3], [3.35, 5.46, 35.3], [-0.99, 6.23, 35.32], [2.3, 6.17, 33.31], [-2.08, 2.41, 33.34], [0.11, 5.45, 33.4], [0.19, 3.14, 33.19], [-1.16, 6.43, 31.76], [3.05, 5.61, 31.06], [1.07, 2.52, 31.13], [-3.46, 3.33, 31.64], [-4.64, 6.41, 53.0], [-4.47, 8.66, 53.72], [-6.65, 5.5, 53.6], [-2.38, 9.45, 52.97], [-7.55, 6.14, 51.5], [-3.21, 5.44, 51.37], [-1.05, 8.49, 51.33], [-5.29, 9.25, 51.46], [-2.12, 9.24, 49.38], [-6.5, 5.46, 49.4], [-4.31, 8.5, 49.4], [-4.24, 6.19, 49.32], [-5.35, 9.21, 47.41], [-1.05, 8.5, 47.37], [-3.2, 5.42, 47.37], [-7.5, 6.19, 47.33], [-4.26, 6.15, 45.4], [-4.3, 8.51, 45.36], [-6.46, 5.43, 45.36], [-2.06, 9.27, 45.32], [-7.51, 6.16, 43.39], [-3.21, 5.45, 43.35], [-1.02, 8.51, 43.35], [-5.32, 9.28, 43.31], [-2.08, 9.24, 41.38], [-6.46, 5.46, 41.34], [-4.27, 8.52, 41.34], [-4.23, 6.21, 41.3], [-5.33, 9.24, 39.37], [-1.03, 8.54, 39.33], [-3.18, 5.46, 39.33], [-7.48, 6.22, 39.29], [-4.24, 6.18, 37.36], [-4.28, 8.54, 37.32], [-6.43, 5.46, 37.32], [-2.04, 9.3, 37.28], [-7.48, 6.17, 35.35], [-3.25, 5.51, 35.26], [-1.01, 8.54, 35.31], [-5.3, 9.29, 35.23], [-2.06, 9.15, 33.28], [-6.45, 5.41, 33.28], [-4.3, 8.61, 33.19], [-4.24, 6.3, 33.16], [-5.39, 9.35, 31.16], [-1.23, 8.66, 30.99], [-3.18, 5.54, 31.15], [-7.88, 6.49, 31.71]], "largest_force_eV_per_A": 0.039}, "notes_on_the_results": {"warnings": ["Spin–orbit coupling may close or invert PbSe's gap, so its edges may be out by a few tenths of an eV.", "The comparison with measurements had no search of the whole zone, and took every spin–orbit shift from r²SCAN, so it doesn't test how the edges of PbSe are found here."]}, "run_times": ["structure search with the learned potential PET-MAD and D3 (162 atoms): 231 s on 16 vCPUs (AMD EPYC).", "r²SCAN+rVV10 potentials and edges of a bulk crystal in our DFT code, 2 runs (2 to 4 atoms): 4 to 7 s each on 16 vCPUs (AMD EPYC, Intel Xeon).", "HSE06 band edges of a bulk crystal in our DFT code, 2 runs (2 to 4 atoms): 6 s each on 16 vCPUs (AMD EPYC).", "r²SCAN+rVV10 relaxation of a slab in our DFT code, 3 runs (66 to 162 atoms): 38 to 251 s each on 16 vCPUs (AMD EPYC, Intel Xeon).", "r²SCAN+rVV10 single point of a slab in our DFT code, 3 runs (66 to 162 atoms): 62 to 269 s each on 16 vCPUs (AMD EPYC, Intel Xeon).", "HSE06 band edges of PbSe, at listed points and over the zone, in our DFT code (2 atoms): 9 s on 16 vCPUs (Intel Xeon).", "HSE06 band edges of PbSe over the zone, without and with spin–orbit coupling, each started from r²SCAN, in our DFT code (2 atoms): 41 s on 16 vCPUs (Intel Xeon).", "HSE06 band edges of Ga₂AsP, at listed points and over the zone, in our DFT code (4 atoms): 11 s on 16 vCPUs (Intel Xeon)."]}